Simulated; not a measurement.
{"material": "P2₁/c Pt₅Se₄(001) on P-1 Te₃SeO₈(001)", "family": "metals on semiconductors and insulators", "design": {"substrate": "Te3SeO8", "film": "Pt5Se4", "fit": 1}, "method": "One abrupt interface between two stoichiometric slabs in vacuum, at 0 K, with the film strained to the substrate. Indices are on the axes of each space group's standard setting. Each crystal was relaxed beforehand in r²SCAN+rVV10 in VASP. The learned potential PET-MAD ranked its faces and endings, and with D3 chose the arrangement, and but for magnetic metals and some other magnets set the film's thinning and inner displacements and each slab's far face, which DFT holds as they are. r²SCAN+rVV10 in our DFT code (PAW, 480 eV, dipole correction) relaxed up to 6 Å on each side of the interface, and the same atoms of each slab alone, for up to three pairs of endings. The values are those of the pair with the highest work of separation less the cost of its two cuts, which is the potential's less what the bare slabs gain in DFT. Band edges are those of the unstrained bulk crystals in HSE06, plus any spin–orbit shift from r²SCAN in VASP, lined up by the atoms' potentials in each slab's middle, and followed to the interface along any field there.", "check_against_measurements": {"summary": "The barriers were compared with published measurements on 249 pairs, whatever face was measured and with a pair's two barriers related by its measured gap, and were 0.45 eV off for electrons and 0.53 for holes (root mean square), with the largest misses on wide gaps. Their differences between two substrates under one metal beat predicting none, though for electrons only narrowly without the gaps of over 5 eV, but those between two metals on one substrate didn't: they were 0.44 eV off against 0.38, though 70% of those measured at 0.2 eV or more had the right sign. The works were compared with those of 62 pairs, mostly from liquid drops on ceramics or glass and then raised by 28% (the median by which the solid metals' calculated surface energies exceed their liquids' measured surface tensions), and were 0.76 J/m² too high on average, most of all on nitrides, SiC and diamond, and their differences were worse than predicting none (1.04 against 0.54 J/m²). The dipole is unchecked. Where two metals' barriers were calculated to differ by 0.65 eV or more, the measured difference was typically a third of that, so a ranking of metals is the calculation's, and may not hold in real contacts. The 25 electron barriers that were calculated at 0.6 eV or less, with 1.5 eV or more for holes, were 0.5 eV too low on average. About a fifth of the library was added after this comparison: most of its magnets, ordered alloys and semimetals, every crystal of over 24 atoms, and those with Pr, Nd or a noble gas. Eleven electron barriers with those metals, seven of them Cr's, were then 0.77 eV off, or 0.43 without Cr on BN, which was 2.2 eV too low. Three more were stopped unfinished.", "properties": {"electron barrier": {"bar": "missed, with an error in a change of substrate of 0.63 eV, against a bar of 0.40 and 1.31 for predicting no change", "least_change_taken_as_resolved": "0.65 eV"}, "hole barrier": {"bar": "missed, with an error in a change of substrate of 0.80 eV, against a bar of 0.40 and 1.71 for predicting no change", "least_change_taken_as_resolved": "0.8 eV"}}, "failed": {"a barrier's change between two metals on one substrate": "an error of 0.44 eV, against a bar of 0.40 and 0.38 for predicting no change", "work of separation": "an error in a change of 1.04 J/m², against a bar of 0.45 and 0.54 for predicting no change"}}, "known_limit": "Against measurements of liquid metals on crystals with a gap, this method's works of separation did worse than predicting no change. They are those of ideal, clean faces, and can be many times the measured ones, above all on diamond, SiC and nitrides.", "warnings": ["Nothing tests how far the two crystals would react in time, or whether this interface could be grown. Other faces, endings or oxygen contents can give very different values."], "substrate": {"formula": "Te3SeO8", "space_group": "P-1", "lattice_lengths_A": [4.82, 6.884, 11.48], "face": "(001)", "cells_in_the_ending": 1, "outer_planes_before_relaxing": "SeO, O at 0.8 Å, TeO₂ at 1.5 Å, TeO₂ at 2.8 Å", "on_the_relaxed_bare_face": "each element's outermost atom lies at a depth of 0.0 Å for O, 0.2 Å for Se and 1.3 Å for Te", "hse06_gap_eV": 3.92, "r2scan_rvv10_gap_without_spin_orbit_coupling_eV": 3.23, "spin_orbit_coupling_included": true, "bare_ionisation_energy_eV": 6.85, "bare_electron_affinity_eV": 2.93}, "film": {"formula": "Pt5Se4", "space_group": "P2_1/c", "lattice_lengths_A": [6.603, 4.636, 11.174], "face": "(001)", "cells_in_the_ending": 1, "outer_planes_before_relaxing": "Pt, Se₂ at 0.3 Å, Pt₃ at 1.9 Å", "on_the_relaxed_bare_face": "each element's outermost atom lies at a depth of 0.0 Å for Pt and 0.0 Å for Se", "note": "The lattice lengths are the unstrained crystal's, and the bare levels the strained film's.", "bare_work_function_eV": 5.39}, "fit": "2 cells of Pt₅Se₄(001) on 2 of Te₃SeO₈(001), with [010] along [100], in 62.3 Å² and 150 atoms; the film is strained by +4.0% and −2.1% in the plane and −1.1% along its normal", "values": {"electron_barrier_eV": 1.88, "hole_barrier_eV": 2.04, "work_of_separation_J_per_m2": 0.32, "shortest_distance_across_A": 2.6, "interface_dipole_eV": 0.57}, "standard_errors": {}, "definitions": {"electron_barrier_eV": "The substrate's conduction edge less the Fermi level.", "hole_barrier_eV": "The Fermi level less the substrate's valence edge.", "work_of_separation_J_per_m2": "The energy to part the interface into two relaxed slabs, with the film still strained.", "shortest_distance_across_A": "The shortest distance between an atom of the substrate and one of the film.", "interface_dipole_eV": "How far joining raises the film's levels against the substrate's, from where a common vacuum level puts them."}, "search": ["the learned potential PET-MAD, with D3's dispersion, relaxed 32 placings, and has a work of separation of 0.35 J/m² for this one", "Te₃SeO₈ ends, before relaxing and in one cell of its face, in SeO, O at 0.8 Å, TeO₂ at 1.5 Å, TeO₂ at 2.8 Å", "Pt₅Se₄ ends, before relaxing and in one cell of its face, in Pt, Se₂ at 0.3 Å, Pt₃ at 1.9 Å"], "other_endings": [], "bonding": "shortest distance across 2.60 Å (Pt–Se, the film's atom first); contacts within 1.17 times their covalent radii and 0.7 Å of both atoms' shortest: Pt–Se 1.6 per nm² at 2.60 Å", "structure": {"cell_A": [[4.82, 0.0, 0.0], [-0.071, 12.923, 0.0], [0.0, 0.0, 50.4]], "symbols": "O Se O Te O O Te O O Te O O O O Te O O Te O O Te O Se O O Se O Te O O Te O O Te O O O O Te O O Te O O Te O Se O O Se O Te O O Te O O Te O O O O Te O O Te O O Te O Se O O Se O Te O O Te O O Te O O O O Te O O Te O O Te O Se O Pt Se Se Pt Pt Pt Se Se Pt Pt Se Se Pt Pt Pt Se Se Pt Pt Se Se Pt Pt Pt Se Se Pt Pt Se Se Pt Pt Pt Se Se Pt Pt Se Se Pt Pt Pt Se Se Pt Pt Se Se Pt Pt Pt Se Se Pt", "substrate_atoms": 96, "positions_from_the_learned_potential_A": [[1.8, 0.98, 6.55], [3.03, 2.13, 6.82], [2.15, 3.5, 7.38], [3.14, 6.08, 7.91], [4.73, 5.04, 7.95], [3.8, 1.57, 8.22], [0.9, 3.76, 9.2], [1.28, 0.81, 9.34], [2.18, 5.16, 9.46], [2.82, 1.0, 10.55], [2.34, 2.85, 10.6], [0.04, 4.71, 10.77], [1.69, 0.48, 12.02], [4.24, 2.31, 12.14], [3.73, 4.14, 12.22], [4.36, 0.02, 13.31], [0.45, 4.36, 13.41], [0.82, 1.39, 13.58], [2.76, 3.56, 14.53], [1.82, 0.09, 14.78], [0.97, 5.53, 14.83], [4.39, 1.63, 15.42], [3.5, 3.0, 15.97], [4.75, 4.16, 16.21], [1.99, 5.75, 17.72], [0.87, 0.44, 17.97], [4.79, 1.82, 18.52], [0.95, 4.38, 19.1], [2.55, 3.36, 19.15], [3.98, 6.35, 19.4], [3.54, 2.06, 20.36], [1.47, 5.55, 20.53], [0.01, 3.43, 20.63], [3.01, 5.77, 21.71], [0.12, 1.14, 21.79], [2.67, 2.97, 21.91], [1.86, 5.2, 23.16], [2.03, 0.58, 23.33], [1.55, 2.42, 23.37], [4.52, 4.7, 24.44], [3.06, 2.6, 24.6], [0.98, 6.1, 24.73], [0.45, 1.79, 25.84], [1.93, 4.78, 25.95], [3.57, 3.81, 26.03], [4.46, 6.28, 26.52], [1.33, 1.27, 27.18], [2.57, 2.41, 27.34], [4.17, 7.45, 6.55], [0.59, 8.59, 6.82], [4.52, 9.96, 7.38], [0.69, 12.54, 7.91], [2.29, 11.5, 7.95], [1.36, 8.03, 8.22], [3.28, 10.22, 9.2], [3.66, 7.27, 9.34], [4.56, 11.63, 9.46], [0.38, 7.46, 10.55], [4.71, 9.31, 10.6], [2.42, 11.17, 10.77], [4.07, 6.94, 12.02], [1.79, 8.77, 12.14], [1.29, 10.6, 12.22], [1.91, 6.48, 13.31], [2.82, 10.82, 13.41], [3.19, 7.85, 13.58], [0.31, 10.02, 14.53], [4.19, 6.55, 14.78], [3.34, 11.99, 14.83], [1.95, 8.09, 15.42], [1.05, 9.47, 15.97], [2.3, 10.62, 16.21], [4.37, 12.21, 17.72], [3.24, 6.9, 17.97], [2.34, 8.28, 18.52], [3.32, 10.84, 19.1], [0.1, 9.82, 19.15], [1.53, 12.81, 19.4], [1.1, 8.52, 20.36], [3.84, 12.02, 20.53], [2.38, 9.89, 20.63], [0.56, 12.23, 21.71], [2.5, 7.6, 21.79], [0.22, 9.43, 21.91], [4.25, 11.68, 23.18], [4.41, 7.03, 23.32], [3.93, 8.89, 23.39], [2.1, 11.21, 24.46], [0.69, 9.1, 24.54], [3.39, 12.59, 24.76], [3.0, 8.34, 25.66], [4.36, 11.25, 25.98], [1.17, 10.26, 26.0], [2.08, 12.81, 26.59], [3.72, 7.72, 27.08], [0.3, 8.72, 27.25], [3.71, 0.84, 43.84], [2.25, 2.76, 43.85], [0.27, 11.82, 43.73], [0.54, 1.94, 42.2], [1.97, 12.67, 42.15], [3.63, 10.55, 42.21], [3.86, 0.66, 40.67], [1.87, 9.71, 40.65], [0.39, 11.62, 40.34], [2.85, 1.93, 38.66], [4.26, 10.33, 38.36], [1.36, 12.91, 38.27], [1.27, 3.03, 36.82], [4.5, 0.88, 36.79], [2.85, 11.66, 36.77], [2.75, 1.78, 35.31], [4.63, 10.82, 35.23], [1.26, 12.75, 34.93], [3.72, 3.07, 33.24], [2.25, 11.49, 32.95], [0.36, 1.13, 32.88], [0.47, 10.64, 31.44], [2.15, 2.04, 31.38], [3.62, 12.8, 31.35], [3.87, 2.92, 29.86], [1.87, 11.9, 29.77], [0.47, 0.93, 29.56], [3.67, 7.3, 43.84], [2.22, 9.22, 43.85], [0.31, 5.36, 43.73], [0.51, 8.41, 42.2], [2.01, 6.2, 42.15], [3.67, 4.09, 42.21], [3.82, 7.12, 40.67], [1.91, 3.25, 40.65], [0.43, 5.16, 40.34], [2.82, 8.39, 38.66], [4.3, 3.87, 38.36], [1.39, 6.45, 38.27], [1.23, 9.49, 36.82], [4.47, 7.34, 36.79], [2.88, 5.2, 36.77], [2.72, 8.24, 35.31], [4.67, 4.36, 35.23], [1.3, 6.29, 34.93], [3.68, 9.54, 33.28], [2.25, 4.98, 32.95], [0.27, 7.56, 32.95], [0.49, 4.15, 31.38], [2.08, 8.49, 31.49], [3.6, 6.29, 31.4], [3.77, 9.38, 29.98], [1.88, 5.51, 29.73], [0.4, 7.42, 29.76]], "relaxed_positions_A": [[1.8, 0.98, 6.55], [3.03, 2.13, 6.82], [2.15, 3.5, 7.38], [3.14, 6.08, 7.91], [4.73, 5.04, 7.95], [3.8, 1.57, 8.22], [0.9, 3.76, 9.2], [1.28, 0.81, 9.34], [2.18, 5.16, 9.46], [2.82, 1.0, 10.55], [2.34, 2.85, 10.6], [0.04, 4.71, 10.77], [1.69, 0.48, 12.02], [4.24, 2.31, 12.14], [3.73, 4.14, 12.22], [4.36, 0.02, 13.31], [0.45, 4.36, 13.41], [0.82, 1.39, 13.58], [2.76, 3.56, 14.53], [1.82, 0.09, 14.78], [0.97, 5.53, 14.83], [4.39, 1.63, 15.42], [3.5, 3.0, 15.97], [4.75, 4.16, 16.21], [1.99, 5.75, 17.72], [0.87, 0.44, 17.97], [4.79, 1.82, 18.52], [0.95, 4.38, 19.1], [2.55, 3.36, 19.15], [3.98, 6.35, 19.4], [3.54, 2.06, 20.36], [1.47, 5.55, 20.53], [0.01, 3.43, 20.63], [3.01, 5.77, 21.71], [0.12, 1.14, 21.79], [2.67, 2.97, 21.91], [1.88, 5.2, 23.16], [2.06, 0.58, 23.3], [1.56, 2.41, 23.36], [4.53, 4.72, 24.44], [3.07, 2.61, 24.59], [0.99, 6.1, 24.72], [0.45, 1.81, 25.85], [1.95, 4.79, 25.93], [3.58, 3.82, 26.0], [4.47, 6.3, 26.5], [1.35, 1.29, 27.18], [2.57, 2.46, 27.33], [4.17, 7.45, 6.55], [0.59, 8.59, 6.82], [4.52, 9.96, 7.38], [0.69, 12.54, 7.91], [2.29, 11.5, 7.95], [1.36, 8.03, 8.22], [3.28, 10.22, 9.2], [3.66, 7.27, 9.34], [4.56, 11.63, 9.46], [0.38, 7.46, 10.55], [4.71, 9.31, 10.6], [2.42, 11.17, 10.77], [4.07, 6.94, 12.02], [1.79, 8.77, 12.14], [1.29, 10.6, 12.22], [1.91, 6.48, 13.31], [2.82, 10.82, 13.41], [3.19, 7.85, 13.58], [0.31, 10.02, 14.53], [4.19, 6.55, 14.78], [3.34, 11.99, 14.83], [1.95, 8.09, 15.42], [1.05, 9.47, 15.97], [2.3, 10.62, 16.21], [4.37, 12.21, 17.72], [3.24, 6.9, 17.97], [2.34, 8.28, 18.52], [3.32, 10.84, 19.1], [0.1, 9.82, 19.15], [1.53, 12.81, 19.4], [1.1, 8.52, 20.36], [3.84, 12.02, 20.53], [2.38, 9.89, 20.63], [0.56, 12.23, 21.71], [2.5, 7.6, 21.79], [0.22, 9.43, 21.91], [4.27, 11.69, 23.18], [4.43, 7.04, 23.29], [3.94, 8.89, 23.38], [2.11, 11.22, 24.47], [0.69, 9.11, 24.52], [3.41, 12.58, 24.76], [3.0, 8.35, 25.65], [4.37, 11.25, 25.96], [1.18, 10.25, 25.99], [2.1, 12.84, 26.58], [3.72, 7.73, 27.06], [0.28, 8.76, 27.23], [3.68, 0.8, 43.87], [2.23, 2.72, 43.88], [0.25, 11.78, 43.76], [0.52, 1.9, 42.22], [1.94, 12.62, 42.18], [3.6, 10.51, 42.23], [3.83, 0.62, 40.69], [1.85, 9.67, 40.68], [0.37, 11.58, 40.36], [2.83, 1.89, 38.69], [4.24, 10.29, 38.39], [1.33, 12.87, 38.3], [1.24, 2.99, 36.84], [4.47, 0.84, 36.82], [2.82, 11.62, 36.8], [2.73, 1.74, 35.34], [4.61, 10.78, 35.25], [1.23, 12.71, 34.95], [3.7, 3.05, 33.26], [2.21, 11.46, 32.96], [0.34, 1.12, 32.91], [0.44, 10.6, 31.46], [2.11, 2.0, 31.41], [3.6, 12.78, 31.4], [3.83, 2.87, 29.91], [1.84, 11.89, 29.8], [0.4, 0.87, 29.57], [3.64, 7.26, 43.87], [2.19, 9.18, 43.88], [0.28, 5.32, 43.76], [0.48, 8.36, 42.22], [1.98, 6.16, 42.18], [3.64, 4.05, 42.23], [3.79, 7.08, 40.69], [1.88, 3.21, 40.68], [0.4, 5.12, 40.36], [2.79, 8.35, 38.69], [4.27, 3.83, 38.39], [1.37, 6.41, 38.3], [1.2, 9.45, 36.84], [4.44, 7.3, 36.82], [2.86, 5.16, 36.8], [2.69, 8.2, 35.34], [4.64, 4.31, 35.25], [1.27, 6.25, 34.95], [3.65, 9.52, 33.3], [2.23, 4.97, 32.96], [0.26, 7.55, 32.98], [0.47, 4.13, 31.41], [2.04, 8.45, 31.51], [3.6, 6.28, 31.43], [3.74, 9.33, 30.0], [1.88, 5.48, 29.76], [0.37, 7.38, 29.74]], "largest_force_eV_per_A": 0.033}, "run_times": ["structure search with the learned potential PET-MAD and D3 (150 atoms): 492 s on 16 vCPUs (AMD EPYC).", "r²SCAN+rVV10 potentials and edges of a bulk crystal in our DFT code (24 atoms): 10 s on 16 vCPUs (AMD EPYC).", "HSE06 band edges of a bulk crystal in our DFT code (24 atoms): 25 s on 16 vCPUs (AMD EPYC).", "r²SCAN+rVV10 relaxation of a slab in our DFT code, 3 runs (54 to 150 atoms): 212 to 443 s each on 16 vCPUs (AMD EPYC, Intel Xeon).", "r²SCAN+rVV10 single point of a slab in our DFT code (150 atoms): 442 s on 60 vCPUs (Intel Xeon).", "r²SCAN+rVV10 single point of a slab in our DFT code, 2 runs (54 to 96 atoms): 175 to 176 s each on 16 vCPUs (Intel Xeon)."]}